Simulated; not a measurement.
{"material": "I4/mmm Ca₄P₂O(001) on P4₂/mnm TiO₂(100)", "family": "junctions of semiconductors and insulators", "design": {"substrate": "TiO2", "film": "Ca4P2O", "fit": 1}, "method": "One abrupt interface between two stoichiometric slabs in vacuum, at 0 K, with the film strained to the substrate. Indices are on the axes of each space group's standard setting. Each crystal was relaxed beforehand in r²SCAN+rVV10 in VASP. The learned potential PET-MAD ranked its faces and endings, and with D3 chose the arrangement, and but for magnetic metals and some other magnets set the film's thinning and inner displacements and each slab's far face, which DFT holds as they are. r²SCAN+rVV10 in our DFT code (PAW, 480 eV, dipole correction) relaxed up to 6 Å on each side of the interface, and the same atoms of each slab alone, for up to three pairs of endings. The values are those of the pair with the highest work of separation less the cost of its two cuts, which is the potential's less what the bare slabs gain in DFT. Band edges are those of the unstrained bulk crystals in HSE06, plus any spin–orbit shift from r²SCAN in VASP, lined up by the atoms' potentials in each slab's middle, and followed to the interface along any field there.", "check_against_measurements": {"summary": "The valence offsets were compared with published measurements on 103 pairs, whatever face was measured, and the conduction offsets on 40, many of them derived from measured gaps. They were 0.91 and 0.93 eV off (root mean square). Half of the valence offsets were within 0.38 eV, but 19 missed by over 1 eV, and the worst by 3.9 eV. Sorted afterwards, those with a face that is said to be made neutral by a partly filled plane, or with a warning of a field, did no better than predicting no change, and those with a gap of over 6 eV were about 1.2 eV off. The work and the dipole are unchecked. About a fifth of the library was added after this comparison: most of its magnets, ordered alloys and semimetals, every crystal of over 24 atoms, and those with Pr, Nd or a noble gas.", "properties": {"valence offset": {"bar": "missed, with a mean error in a change of 0.92 eV, against a bar of 0.35 and 1.76 for predicting no change", "least_change_taken_as_resolved": "0.95 eV"}, "conduction offset": {"bar": "missed, with a mean error in a change of 0.70 eV, against a bar of 0.35 and 1.42 for predicting no change", "least_change_taken_as_resolved": "0.95 eV"}}}, "known_limit": "Our DFT code often warns that a k-mesh, which is shifted off Γ, lacks the crystal's symmetry. For 107 bulk crystals with that warning, the HSE06 gaps were within 0.1 eV of VASP's. Its effect on the slabs is untested.", "warnings": ["Nothing tests how far the two crystals would react in time, or whether this interface could be grown. Other faces, endings or oxygen contents can give very different values."], "caution": "Some of these results are doubtful; see the notes after them.", "substrate": {"formula": "TiO2", "space_group": "P4_2/mnm", "lattice_lengths_A": [4.587, 4.587, 2.957], "face": "(100)", "cells_in_the_ending": 1, "outer_planes_before_relaxing": "O, Ti at 0.9 Å, O at 1.8 Å, O at 2.3 Å", "on_the_relaxed_bare_face": "each element's outermost atom lies at a depth of 0.0 Å for O and 1.0 Å for Ti", "hse06_gap_eV": 3.37, "r2scan_rvv10_gap_without_spin_orbit_coupling_eV": 2.21, "spin_orbit_coupling_included": false, "bare_ionisation_energy_eV": 8.38, "bare_electron_affinity_eV": 5.0}, "film": {"formula": "Ca4P2O", "space_group": "I4/mmm", "lattice_lengths_A": [4.483, 4.483, 15.008], "face": "(001)", "cells_in_the_ending": 1, "outer_planes_before_relaxing": "Ca, P at 0.6 Å, Ca₂O at 2.6 Å", "on_the_relaxed_bare_face": "each element's outermost atom lies at a depth of 0.0 Å for Ca, 0.4 Å for P and 2.5 Å for O", "note": "The lattice lengths are the unstrained crystal's, and the bare levels the strained film's.", "hse06_gap_eV": 2.04, "r2scan_rvv10_gap_without_spin_orbit_coupling_eV": 1.58, "spin_orbit_coupling_included": false, "bare_ionisation_energy_eV": 4.0, "bare_electron_affinity_eV": 1.97}, "fit": "2 cells of Ca₄P₂O(001) on 3 of TiO₂(100), with [010] along [010], in 40.7 Å² and 114 atoms; the film is strained by +2.3% and −1.0% in the plane and −0.1% along its normal", "values": {"valence_offset_eV": 2.64, "conduction_offset_eV": 1.3, "work_of_separation_J_per_m2": 0.99, "shortest_distance_across_A": 2.22, "interface_dipole_eV": -1.73, "alignment": "staggered (type II), with the lower conduction edge in TiO₂ and the higher valence edge in Ca₄P₂O"}, "standard_errors": {"valence_offset_eV": 0.2, "conduction_offset_eV": 0.2, "interface_dipole_eV": 0.2}, "definitions": {"valence_offset_eV": "The film's valence edge less the substrate's.", "conduction_offset_eV": "The film's conduction edge less the substrate's.", "work_of_separation_J_per_m2": "The energy to part the interface into two relaxed slabs, with the film still strained.", "shortest_distance_across_A": "The shortest distance between an atom of the substrate and one of the film.", "interface_dipole_eV": "How far joining raises the film's levels against the substrate's, from where a common vacuum level puts them.", "standard_errors": "Rough allowances for tied endings, a field in a slab, charge in r²SCAN's bands or a semimetal's gap on the k-mesh. They aren't statistical, and leave out the method's own error."}, "search": ["the learned potential PET-MAD, with D3's dispersion, relaxed 32 placings, and has a work of separation of 1.29 J/m² for this one", "TiO₂ ends, before relaxing and in one cell of its face, in O, Ti at 0.9 Å, O at 1.8 Å, O at 2.3 Å", "Ca₄P₂O ends, before relaxing and in one cell of its face, in Ca, P at 0.6 Å, Ca₂O at 2.6 Å"], "other_endings": [], "bonding": "shortest distance across 2.22 Å (Ca–O, the film's atom first); contacts within 1.17 times their covalent radii and 0.7 Å of both atoms' shortest: Ca–O 7.4 per nm² at 2.22–2.39 Å", "structure": {"cell_A": [[0.0, 4.587, 0.0], [-8.872, 0.0, 0.0], [0.0, 0.0, 53.76]], "symbols": "O Ti O O Ti O O Ti O O Ti O O Ti O O Ti O O Ti O O Ti O O Ti O O Ti O O Ti O O Ti O O Ti O O Ti O O Ti O O Ti O O Ti O O Ti O O Ti O O Ti O O Ti O O Ti O O Ti O O Ti O Ca P Ca Ca O P Ca Ca P Ca Ca O P Ca Ca P Ca Ca O P Ca Ca P Ca Ca O P Ca Ca P Ca Ca O P Ca Ca P Ca Ca O P Ca", "substrate_atoms": 72, "positions_from_the_learned_potential_A": [[-5.92, 1.71, 6.84], [-4.44, 2.21, 7.81], [-5.91, 3.41, 8.59], [-4.44, 1.0, 9.18], [-5.92, 4.55, 10.05], [-4.44, 3.74, 10.95], [-5.91, 1.45, 11.46], [-4.44, 2.29, 12.37], [-5.91, 3.19, 13.26], [-4.44, 0.9, 13.76], [-5.91, 0.0, 14.66], [-4.44, 3.69, 15.56], [-5.91, 1.4, 16.06], [-4.44, 2.29, 16.95], [-5.91, 3.19, 17.85], [-4.44, 0.9, 18.35], [-5.91, 0.0, 19.25], [-4.43, 3.72, 20.17], [-5.91, 1.4, 20.73], [-4.41, 2.29, 21.5], [-5.92, 3.33, 22.35], [-4.41, 1.17, 23.08], [-5.91, 0.01, 23.61], [-4.54, 3.93, 24.73], [-2.96, 1.71, 6.84], [-1.48, 2.21, 7.81], [-2.95, 3.41, 8.59], [-1.48, 1.0, 9.18], [-2.97, 4.55, 10.05], [-1.48, 3.74, 10.95], [-2.96, 1.45, 11.46], [-1.48, 2.29, 12.37], [-2.96, 3.19, 13.26], [-1.48, 0.9, 13.76], [-2.96, 0.0, 14.66], [-1.48, 3.69, 15.56], [-2.96, 1.4, 16.06], [-1.48, 2.29, 16.95], [-2.96, 3.19, 17.85], [-1.48, 0.9, 18.35], [-2.96, 0.0, 19.25], [-1.48, 3.75, 20.19], [-2.94, 1.45, 20.72], [-1.47, 2.31, 21.63], [-2.97, 3.35, 22.47], [-1.48, 1.15, 23.12], [-3.0, 4.55, 23.85], [-1.48, 3.94, 24.79], [-0.0, 1.71, 6.84], [-7.4, 2.21, 7.81], [-8.87, 3.41, 8.59], [-7.39, 1.0, 9.18], [-0.01, 4.55, 10.05], [-7.39, 3.74, 10.95], [-8.87, 1.45, 11.46], [-7.39, 2.29, 12.37], [0.0, 3.19, 13.26], [-7.39, 0.9, 13.76], [0.0, 0.0, 14.66], [-7.39, 3.69, 15.56], [0.0, 1.4, 16.06], [-7.39, 2.29, 16.95], [0.0, 3.19, 17.85], [-7.39, 0.9, 18.35], [0.0, 0.0, 19.25], [-7.4, 3.72, 20.17], [-0.02, 1.44, 20.72], [-7.41, 2.3, 21.51], [-8.86, 3.35, 22.47], [-7.42, 1.17, 23.08], [-8.82, 4.54, 23.86], [-7.29, 3.92, 24.73], [-1.47, 3.41, 46.92], [-8.13, 1.1, 46.48], [-1.47, 1.1, 44.43], [-8.13, 3.4, 44.42], [-1.47, 3.4, 44.47], [-8.13, 1.11, 42.38], [-5.91, 3.4, 41.81], [-8.13, 1.11, 39.51], [-1.47, 3.4, 38.95], [-8.13, 3.4, 36.92], [-1.47, 1.11, 36.92], [-8.13, 1.11, 36.92], [-1.47, 3.4, 34.88], [-8.13, 1.11, 34.32], [-1.47, 3.4, 32.02], [-8.13, 1.11, 31.46], [-1.47, 1.1, 29.44], [-8.11, 3.41, 29.39], [-1.47, 3.39, 29.49], [-8.14, 1.16, 27.37], [-5.91, 3.33, 26.57], [-5.91, 3.41, 46.92], [-3.7, 1.1, 46.48], [-5.91, 1.1, 44.43], [-3.69, 3.4, 44.42], [-5.91, 3.4, 44.47], [-3.69, 1.11, 42.38], [-1.47, 3.4, 41.81], [-3.69, 1.11, 39.51], [-5.91, 3.4, 38.95], [-3.69, 3.4, 36.92], [-5.91, 1.11, 36.92], [-3.69, 1.11, 36.92], [-5.91, 3.4, 34.88], [-3.69, 1.11, 34.32], [-5.91, 3.4, 32.02], [-3.69, 1.11, 31.46], [-5.91, 1.1, 29.36], [-3.71, 3.41, 29.39], [-5.91, 3.4, 29.6], [-3.68, 1.15, 27.37], [-1.48, 3.27, 26.91]], "relaxed_positions_A": [[-5.92, 1.71, 6.84], [-4.44, 2.21, 7.81], [-5.91, 3.41, 8.59], [-4.44, 1.0, 9.18], [-5.92, 4.55, 10.05], [-4.44, 3.74, 10.95], [-5.91, 1.45, 11.46], [-4.44, 2.29, 12.37], [-5.91, 3.19, 13.26], [-4.44, 0.9, 13.76], [-5.91, 0.0, 14.66], [-4.44, 3.69, 15.56], [-5.91, 1.4, 16.06], [-4.44, 2.29, 16.95], [-5.91, 3.19, 17.85], [-4.44, 0.9, 18.35], [-5.91, 0.0, 19.25], [-4.43, 3.7, 20.15], [-5.91, 1.38, 20.71], [-4.41, 2.29, 21.5], [-5.91, 3.31, 22.36], [-4.41, 1.12, 23.05], [-5.91, -0.01, 23.62], [-4.54, 3.92, 24.74], [-2.96, 1.71, 6.84], [-1.48, 2.21, 7.81], [-2.95, 3.41, 8.59], [-1.48, 1.0, 9.18], [-2.97, 4.55, 10.05], [-1.48, 3.74, 10.95], [-2.96, 1.45, 11.46], [-1.48, 2.29, 12.37], [-2.96, 3.19, 13.26], [-1.48, 0.9, 13.76], [-2.96, 0.0, 14.66], [-1.48, 3.69, 15.56], [-2.96, 1.4, 16.06], [-1.48, 2.29, 16.95], [-2.96, 3.19, 17.85], [-1.48, 0.9, 18.35], [-2.96, 0.0, 19.25], [-1.48, 3.72, 20.17], [-2.94, 1.42, 20.7], [-1.48, 2.29, 21.63], [-2.97, 3.33, 22.47], [-1.48, 1.11, 23.1], [-3.0, 4.53, 23.86], [-1.48, 3.9, 24.78], [-0.0, 1.71, 6.84], [-7.4, 2.21, 7.81], [-8.87, 3.41, 8.59], [-7.39, 1.0, 9.18], [-0.01, 4.55, 10.05], [-7.39, 3.74, 10.95], [-8.87, 1.45, 11.46], [-7.39, 2.29, 12.37], [0.0, 3.19, 13.26], [-7.39, 0.9, 13.76], [0.0, 0.0, 14.66], [-7.39, 3.69, 15.56], [0.0, 1.4, 16.06], [-7.39, 2.29, 16.95], [0.0, 3.19, 17.85], [-7.39, 0.9, 18.35], [0.0, 0.0, 19.25], [-7.4, 3.7, 20.15], [-0.02, 1.42, 20.7], [-7.42, 2.29, 21.51], [-8.86, 3.33, 22.47], [-7.42, 1.12, 23.05], [-8.82, 4.53, 23.86], [-7.29, 3.91, 24.74], [-1.48, 3.43, 46.88], [-8.13, 1.12, 46.43], [-1.48, 1.12, 44.39], [-8.13, 3.42, 44.37], [-1.48, 3.42, 44.42], [-8.13, 1.13, 42.33], [-5.91, 3.42, 41.77], [-8.13, 1.13, 39.47], [-1.48, 3.42, 38.9], [-8.13, 3.42, 36.87], [-1.48, 1.13, 36.87], [-8.13, 1.13, 36.87], [-1.48, 3.42, 34.83], [-8.13, 1.13, 34.27], [-1.48, 3.42, 31.97], [-8.13, 1.13, 31.41], [-1.48, 1.12, 29.43], [-8.12, 3.43, 29.38], [-1.48, 3.42, 29.46], [-8.16, 1.16, 27.4], [-5.91, 3.39, 26.62], [-5.91, 3.43, 46.88], [-3.7, 1.12, 46.43], [-5.91, 1.12, 44.39], [-3.7, 3.42, 44.37], [-5.91, 3.42, 44.42], [-3.69, 1.13, 42.33], [-1.48, 3.42, 41.77], [-3.69, 1.13, 39.47], [-5.91, 3.42, 38.9], [-3.69, 3.42, 36.87], [-5.91, 1.13, 36.87], [-3.69, 1.13, 36.87], [-5.91, 3.42, 34.83], [-3.69, 1.13, 34.27], [-5.91, 3.42, 31.97], [-3.69, 1.13, 31.41], [-5.91, 1.13, 29.35], [-3.71, 3.43, 29.38], [-5.91, 3.42, 29.51], [-3.67, 1.16, 27.4], [-1.48, 3.3, 26.92]], "largest_force_eV_per_A": 0.044}, "notes_on_the_results": {"warnings": ["The slab of TiO₂ carries a field, by which its levels are put 0.15 eV lower at the interface than in its middle. The values are less sure for that.", "In r²SCAN's narrower gaps the two crystals' bands overlap, so charge that passes between them may make the offsets too small."]}, "run_times": ["structure search with the learned potential PET-MAD and D3 (114 atoms): 149 s on 16 vCPUs (Intel Xeon).", "r²SCAN+rVV10 potentials and edges of a bulk crystal in our DFT code, 2 runs (6 to 7 atoms): 4 to 5 s each on 16 vCPUs (AMD EPYC).", "HSE06 band edges of a bulk crystal in our DFT code, 2 runs (6 to 7 atoms): 6 s each on 16 vCPUs (AMD EPYC).", "r²SCAN+rVV10 relaxation of a slab in our DFT code, 3 runs (42 to 114 atoms): 29 to 234 s each on 16 vCPUs (AMD EPYC, Intel Xeon).", "r²SCAN+rVV10 single point of a slab in our DFT code, 3 runs (42 to 114 atoms): 35 to 461 s each on 16 vCPUs (AMD EPYC)."]}